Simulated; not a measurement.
{"formula": "La(BF4)3", "space_group": "P6_3/m", "property": "effective masses", "method": {"name": "r²SCAN without spin–orbit coupling or phonons, as the bare bands' conductivity masses, averaged over each edge's carriers at 300 K", "program": "The DFT code and BoltzTraP2 26.3.1"}, "notes": ["A carrier's mass is the harmonic mean over directions.", "The distance to the next band is the least at one k-point, among the states within 0.1 eV of the edge.", "Values are capped at 50 mₑ. A heavier mass is only rough, and the interpolation's noise can make it far too light.", "Coordinates of k are in the reciprocal axes of the conventional cell.", "The remaining notes are on the crystal's structure and ground state.", "The gap of a halide in r²SCAN is typically 25 to 35% too narrow, by our tests."], "caution": "Some of these results are doubtful; see the notes after them.", "structure": {"cell": {"a": 9.113, "c": 5.895}, "sites": [["La", "2c", "1/3", "2/3", 0.25], ["B", "6h", 0.3846, 0.0935, 0.25], ["F", "6h", 0.0243, 0.4698, 0.25], ["F", "6h", 0.2161, 0.0152, 0.25], ["F", "12i", 0.1996, 0.7421, 0.5563]], "relaxed_in": "r²SCAN", "starting_structure": "a guess, made by putting other elements into another crystal's structure, and relaxing or resizing it with learned potentials"}, "values": {"electron_mass_mₑ": "over 50", "electron_masses_by_direction_mₑ": {"in the ab plane": "over 50", "along c": "over 50"}, "electron_density_of_states_mass_mₑ": "over 50", "conduction_bottom_at": "Γ", "distance_to_the_next_conduction_band_eV": 0.0, "hole_mass_mₑ": "over 50", "hole_masses_by_direction_mₑ": {"in the ab plane": "over 50", "along c": "over 50"}, "hole_density_of_states_mass_mₑ": "over 50", "valence_top_at": "near k = (0.5, 0, 0.36)", "distance_to_the_next_valence_band_eV": 0.0}, "ground_state": {"method": "r²SCAN", "program": "dft", "energy_above_hull_meV_per_atom": 0, "magnetic_order": "none"}, "notes_on_the_results": {"notes": ["The conduction band comes within 0.02 eV of its bottom at a point near k = (0.5, 0, 0.36) too.", "Electrons, whose edge lies at Γ: 2700 mₑ in the ab plane and 330 along c, with a harmonic mean of 790. Their band comes within 0.02 eV of that edge at a point near k = (0.5, 0, 0.36), where the gap counts as direct. Their density-of-states mass, with all bands and valleys, is 53 mₑ. At the edge's own wavevector, the next band lies 0.02 eV higher. Among the states within 0.1 eV of the edge, that vertical distance falls to zero.", "Holes, whose edge lies at a point near k = (0.5, 0, 0.36): 240 mₑ in the ab plane and 86 along c, with a harmonic mean of 150. Their density-of-states mass, with all bands and valleys, is 54 mₑ. At the edge's own wavevector, the next band lies 0.01 eV lower. Among the states within 0.1 eV of the edge, that vertical distance falls to zero.", "The interpolation failed our checks on a uniform k-mesh of 175 points, so these masses are from one of 490, with any finer points near the band edges."], "on_the_method": {"known_error": "We have no test on bands as narrow as its electrons' and holes', whose masses depend strongly on the functional, and whose real carriers often hop as small polarons."}}, "run_times": {"this_property": ["r²SCAN single point with band energies, 8 runs (32 atoms, 36 k-points): from 9 s (bands at 20 k-points) to 47 s (bands at 320 k-points) on 16 vCPUs (AMD EPYC), summing to 3.8 min.", "r²SCAN single point with band energies, 2 runs (32 atoms, 36 k-points, bands at 1 k-point): 15 to 16 s each on 4 vCPUs (AMD EPYC).", "BoltzTraP2, band interpolation and Boltzmann transport, 2 runs (32 atoms, 26 bands): 6 s (31 irreducible k-points) and 6 s (123 irreducible k-points) on 4 vCPUs.", "Together these used 64 vCPU-minutes."]}}